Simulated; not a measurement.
{"series": "Local modes of Ge_Si–O_i(0) across hosts", "what_changes": "the host", "about": "These values are gathered from the members' own records, and the series may have further members that aren't given here. A pair of members is compared in the methods that have both. The methods disagree on it if two put it in opposite orders, each by more than any stated margin, and it's otherwise too close to tell if one is within that margin. Signs are counted likewise. A percentage is null where the mean size is within the margin. Agreement between methods doesn't show that they're right.", "quantities": [{"quantity": "the harmonic wavenumber of the highest local vibrational mode of the defect's light atoms and their neighbours, in cm⁻¹", "methods_and_checks": ["Plane-wave PAW DFT in VASP, by finite displacements, in cells of 64 to 224 sites. Each method relaxes the defect itself, on one fixed lattice. A mode counts as local only outside the host's phonon bands, so a defect with none may still vibrate faster than one whose mode lies in a gap between them. Another method's value is for the mode that is highest in r²SCAN, though it may not be that method's own highest. It's r²SCAN's value times their ratio, which may be from a smaller cell or fewer k-points. A small v is a vacancy. For modes of heavier atoms, r²SCAN passed a check against 45 measured lines in semiconductors, with none in an oxide. It found no mode for one. Its harmonic values of the rest were 2.0% off on average and 9% at worst, and its changes between defects in one host were 8% off, with the right sign in 269 of the 270 that were over 3%. HSE06 was about 2% off, and PBEsol and RPBE 3 to 4% too low."], "members": [{"member": "silicon", "note": "In r²SCAN it lies 122% above the host's phonon bands. The light atom with the largest share is O (80%), which is nearest to Si at 1.61 Å and Si at 1.61 Å.", "r²SCAN": 1153.0, "HSE06": 1162.0, "PBEsol": 1085.0, "RPBE": 1084.0}, {"member": "α-quartz SiO₂", "note": "In r²SCAN it lies in the gap between the host's phonon bands, from 861 to 1062 cm⁻¹. The light atom with the largest share is O (50%), which is nearest to O at 1.48 Å and Si at 1.65 Å.", "r²SCAN": 975.0, "HSE06": 1053.0, "PBEsol": 956.0, "RPBE": 927.0}], "agreement": {"margin": 10.0, "all methods": {"on_each_member's_sign": {"agree": 2, "disagree": 0}, "on_each_pair's_order": {"agree": 1, "disagree": 0}}, "HSE06 against r²SCAN": {"on_each_member's_sign": {"agree": 2, "disagree": 0}, "on_each_pair's_order": {"agree": 1, "disagree": 0}, "mean_difference": 43.5, "mean_absolute_difference_as_percent_of_the_mean_size": 4.1, "mean_absolute_difference_in_changes_between_members_as_percent_of_their_mean_size": 38.8}, "PBEsol against r²SCAN": {"on_each_member's_sign": {"agree": 2, "disagree": 0}, "on_each_pair's_order": {"agree": 1, "disagree": 0}, "mean_difference": -43.5, "mean_absolute_difference_as_percent_of_the_mean_size": 4.1, "mean_absolute_difference_in_changes_between_members_as_percent_of_their_mean_size": 27.5}, "RPBE against r²SCAN": {"on_each_member's_sign": {"agree": 2, "disagree": 0}, "on_each_pair's_order": {"agree": 1, "disagree": 0}, "mean_difference": -58.5, "mean_absolute_difference_as_percent_of_the_mean_size": 5.5, "mean_absolute_difference_in_changes_between_members_as_percent_of_their_mean_size": 11.8}}}]}